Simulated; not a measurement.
{"formula": "Ag6SbO6", "space_group": "P-31c", "property": "Bader charges", "method": {"name": "r²SCAN, with Bader's analysis of the density", "program": "our DFT code", "known_error": "In our tests on over 100 crystals, our DFT code's and VASP's mean charges of an element differed by 0.01 e in the median, and by about 0.3 e at most, in perchlorates, where our DFT code's match a calculation with all the electrons."}, "notes": ["Sites are numbered by element in the order of the structure's list, and are given only where an element's atoms differ by 0.05 e or more.", "A Bader charge is not an oxidation state: in a salt it's usually smaller, and in an alloy it also counts how the atoms share the space.", "Our own script averages the atoms' charges, and gives any maximum of the density on a bond between two like atoms of a non-metal or metalloid to those atoms.", "Electrons between the atoms, as in an electride, count as an atom's unless the density has a maximum there.", "The values leave out spin–orbit coupling.", "The remaining notes are on the crystal's structure and ground state.", "Without a U, r²SCAN can turn an insulating oxide or halide with moments into a metal.", "r²SCAN can give a metal moments that are too large, or that the real one lacks, and can choose the wrong order."], "caution": "The crystal's structure or ground state is in some doubt; see the notes after the results.", "structure": {"cell": {"a": 5.872, "c": 12.334}, "sites": [["Ag", "2c", "1/3", "2/3", 0.25], ["Ag", "4e", 0, 0, 0.1188], ["Ag", "6g", 0.5, 0, 0], ["Sb", "2d", "2/3", "1/3", 0.25], ["O", "12i", 0.0412, 0.3958, 0.6583]], "relaxed_in": "r²SCAN", "starting_structure": "a guess, made by putting other elements into another crystal's structure, and relaxing or resizing it with learned potentials"}, "values": {"mean_charges_e": {"Ag": 0.62, "Sb": 3.0, "O": -1.12}, "charges_of_unlike_sites_e": {"Ag1": 0.94, "Ag2": 0.59, "Ag3": 0.54}, "mean_basin_volumes_Å3": {"Ag": 17.4, "Sb": 9.2, "O": 11.8}}, "ground_state": {"method": "r²SCAN", "program": "our DFT code", "energy_above_hull_meV_per_atom": 0, "magnetic_order": "ferromagnetic", "kind_of_order_is_decided_in_this_method": false}, "notes_on_the_results": {"notes": ["The remaining notes are on the crystal's structure and ground state.", "The magnetic order is undecided, since the lowest states are too close to rank with confidence.", "The Ag ions lie on a symmetry axis and, by a rough count from the net moment, may have their d level partly filled. Uniform strains that split it led to no clearly lower state, but no run started from a Jahn–Teller distortion that alternates from ion to ion. So r²SCAN could have missed a gap that needs such a distortion, or an order of the orbitals or charges."]}, "run_times": {"this_property": ["Our DFT code, r²SCAN single point with Bader charges (26 atoms, 324 k-points, spin-polarised): 41 s on 16 vCPUs (AMD EPYC)."]}}